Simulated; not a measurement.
{"series": "Diffusion of In along the Σ5 (210)[001] symmetric tilt boundary of metals", "what_changes": "the host", "about": "These values are gathered from the members' own records, and the series may have further members that aren't given here. A pair of members is compared in the methods that have both. The methods disagree on it if two put it in opposite orders, each by more than any stated margin, and it's otherwise too close to tell if one is within that margin. Signs are counted likewise. A percentage is null where the mean size is within the margin. Agreement between methods doesn't show that they're right.", "quantities": [{"quantity": "activation energy in the easiest direction, in eV", "methods_and_checks": [{"for": ["Ni (fcc)"], "about": "Each activation energy counts from the lowest state in its own cell, so a boundary that binds the mover can have a higher one than the crystal and still carry more. H, B, C, N and O were made to travel only as interstitials. This sort missed its lab check, of activation energies in metals. Differences between guests in one metal were off by 0.41 eV, or 148% of their measured size. Differences between metals' self-diffusion were off by 0.50 eV, or 54% of their measured size. Most guests' measurements are of the triple product, which includes segregation, and were compared with the route's top over the guest in the perfect crystal. The median of three of our higher-energy boundaries stood for a polycrystal. Each was taken in its easiest direction, though a real polycrystal needs the harder ones too."}, {"for": ["Cu (fcc)", "Mo (bcc)", "Rh (fcc)", "Ir (fcc)"], "about": "r²SCAN forms and saddles in the DFT code, from a learned potential's search, with the other methods as single points on those structures, scaled to their own lattices. They're at 0 K, with one defect in a small periodic cell. Each activation energy counts from the lowest state in its own cell, so a boundary that binds the mover can have a higher one than the crystal and still carry more. H, B, C, N and O were made to travel only as interstitials. This sort missed its lab check, of activation energies in metals. Differences between guests in one metal were off by 0.41 eV, or 148% of their measured size. Differences between metals' self-diffusion were off by 0.50 eV, or 54% of their measured size. Most guests' measurements are of the triple product, which includes segregation, and were compared with the route's top over the guest in the perfect crystal. The median of three of our higher-energy boundaries stood for a polycrystal. Each was taken in its easiest direction, though a real polycrystal needs the harder ones too."}], "members": [{"member": "Ni (fcc)"}, {"member": "Cu (fcc)", "note": "For In in place of Cu, with one Cu vacancy, at the boundary: its highest hop along [001] moves 4 atoms at once, by 7.2 Å in all, in a cell only 8.8 Å wide, so its barrier may depend on that width.", "r²SCAN": 1.38, "PBEsol": 1.41, "RPBE": 1.18}, {"member": "Mo (bcc)", "note": "For In in place of Mo, with one Mo vacancy, at the boundary: in this narrow cell it can travel through its periodic image, by a closed row of displaced atoms or by leaving a part of itself behind, which is no lone defect's route. Such forms, and the hops whose proposed paths do so, were set aside. For In in place of Mo, with one Mo vacancy, at the boundary: its highest hop along [001] moves 6 atoms at once, by 8.3 Å in all, in a cell only 7.0 Å wide, so its barrier may depend on that width. For In as an interstitial, or on a site beside an interstitial Mo atom, at the boundary: in this narrow cell it can travel through its periodic image, by a closed row of displaced atoms or by leaving a part of itself behind, which is no lone defect's route. Such forms, and the hops whose proposed paths do so, were set aside. ", "r²SCAN": 3.43, "PBEsol": 3.45, "RPBE": 3.12}, {"member": "Rh (fcc)", "r²SCAN": 2.3, "PBEsol": 2.45, "RPBE": 2.11}, {"member": "Ir (fcc)", "r²SCAN": 3.04, "PBEsol": 3.31, "RPBE": 2.82}]}, {"quantity": "segregation energy of the lowest state, in eV (negative where it's bound)", "methods_and_checks": [{"for": ["Ni (fcc)"], "about": "Each activation energy counts from the lowest state in its own cell, so a boundary that binds the mover can have a higher one than the crystal and still carry more. H, B, C, N and O were made to travel only as interstitials. This sort missed its lab check, of activation energies in metals. Differences between guests in one metal were off by 0.41 eV, or 148% of their measured size. Differences between metals' self-diffusion were off by 0.50 eV, or 54% of their measured size. Most guests' measurements are of the triple product, which includes segregation, and were compared with the route's top over the guest in the perfect crystal. The median of three of our higher-energy boundaries stood for a polycrystal. Each was taken in its easiest direction, though a real polycrystal needs the harder ones too."}, {"for": ["Cu (fcc)", "Mo (bcc)", "Rh (fcc)", "Ir (fcc)"], "about": "r²SCAN forms and saddles in the DFT code, from a learned potential's search, with the other methods as single points on those structures, scaled to their own lattices. They're at 0 K, with one defect in a small periodic cell. Each activation energy counts from the lowest state in its own cell, so a boundary that binds the mover can have a higher one than the crystal and still carry more. H, B, C, N and O were made to travel only as interstitials. This sort missed its lab check, of activation energies in metals. Differences between guests in one metal were off by 0.41 eV, or 148% of their measured size. Differences between metals' self-diffusion were off by 0.50 eV, or 54% of their measured size. Most guests' measurements are of the triple product, which includes segregation, and were compared with the route's top over the guest in the perfect crystal. The median of three of our higher-energy boundaries stood for a polycrystal. Each was taken in its easiest direction, though a real polycrystal needs the harder ones too."}], "members": [{"member": "Ni (fcc)"}, {"member": "Cu (fcc)", "note": "For In in place of Cu, with one Cu vacancy, at the boundary: its highest hop along [001] moves 4 atoms at once, by 7.2 Å in all, in a cell only 8.8 Å wide, so its barrier may depend on that width.", "r²SCAN": -0.91, "PBEsol": -0.95, "RPBE": -0.8}, {"member": "Mo (bcc)", "note": "For In in place of Mo, with one Mo vacancy, at the boundary: in this narrow cell it can travel through its periodic image, by a closed row of displaced atoms or by leaving a part of itself behind, which is no lone defect's route. Such forms, and the hops whose proposed paths do so, were set aside. For In in place of Mo, with one Mo vacancy, at the boundary: its highest hop along [001] moves 6 atoms at once, by 8.3 Å in all, in a cell only 7.0 Å wide, so its barrier may depend on that width. For In as an interstitial, or on a site beside an interstitial Mo atom, at the boundary: in this narrow cell it can travel through its periodic image, by a closed row of displaced atoms or by leaving a part of itself behind, which is no lone defect's route. Such forms, and the hops whose proposed paths do so, were set aside. ", "r²SCAN": -1.12, "PBEsol": -1.02, "RPBE": -1.07}, {"member": "Rh (fcc)", "r²SCAN": -0.76, "PBEsol": -0.84, "RPBE": -0.75}, {"member": "Ir (fcc)", "r²SCAN": -1.12, "PBEsol": -1.18, "RPBE": -1.14}]}, {"quantity": "activation energy in the easiest direction less the perfect crystal's, in eV", "methods_and_checks": [{"for": ["Ni (fcc)"], "about": "Each activation energy counts from the lowest state in its own cell, so a boundary that binds the mover can have a higher one than the crystal and still carry more. H, B, C, N and O were made to travel only as interstitials. This sort missed its lab check, of activation energies in metals. Differences between guests in one metal were off by 0.41 eV, or 148% of their measured size. Differences between metals' self-diffusion were off by 0.50 eV, or 54% of their measured size. Most guests' measurements are of the triple product, which includes segregation, and were compared with the route's top over the guest in the perfect crystal. The median of three of our higher-energy boundaries stood for a polycrystal. Each was taken in its easiest direction, though a real polycrystal needs the harder ones too."}, {"for": ["Cu (fcc)", "Mo (bcc)", "Rh (fcc)", "Ir (fcc)"], "about": "r²SCAN forms and saddles in the DFT code, from a learned potential's search, with the other methods as single points on those structures, scaled to their own lattices. They're at 0 K, with one defect in a small periodic cell. Each activation energy counts from the lowest state in its own cell, so a boundary that binds the mover can have a higher one than the crystal and still carry more. H, B, C, N and O were made to travel only as interstitials. This sort missed its lab check, of activation energies in metals. Differences between guests in one metal were off by 0.41 eV, or 148% of their measured size. Differences between metals' self-diffusion were off by 0.50 eV, or 54% of their measured size. Most guests' measurements are of the triple product, which includes segregation, and were compared with the route's top over the guest in the perfect crystal. The median of three of our higher-energy boundaries stood for a polycrystal. Each was taken in its easiest direction, though a real polycrystal needs the harder ones too."}], "members": [{"member": "Ni (fcc)"}, {"member": "Cu (fcc)", "note": "For In in place of Cu, with one Cu vacancy, at the boundary: its highest hop along [001] moves 4 atoms at once, by 7.2 Å in all, in a cell only 8.8 Å wide, so its barrier may depend on that width.", "r²SCAN": -0.31, "PBEsol": -0.39, "RPBE": -0.29}, {"member": "Mo (bcc)", "note": "For In in place of Mo, with one Mo vacancy, at the boundary: in this narrow cell it can travel through its periodic image, by a closed row of displaced atoms or by leaving a part of itself behind, which is no lone defect's route. Such forms, and the hops whose proposed paths do so, were set aside. For In in place of Mo, with one Mo vacancy, at the boundary: its highest hop along [001] moves 6 atoms at once, by 8.3 Å in all, in a cell only 7.0 Å wide, so its barrier may depend on that width. For In as an interstitial, or on a site beside an interstitial Mo atom, at the boundary: in this narrow cell it can travel through its periodic image, by a closed row of displaced atoms or by leaving a part of itself behind, which is no lone defect's route. Such forms, and the hops whose proposed paths do so, were set aside. ", "r²SCAN": -0.68, "PBEsol": -0.49, "RPBE": -0.54}, {"member": "Rh (fcc)", "r²SCAN": -1.13, "PBEsol": -1.31, "RPBE": -1.06}, {"member": "Ir (fcc)", "r²SCAN": -0.9, "PBEsol": -0.97, "RPBE": -0.85}]}, {"quantity": "activation energy of that mover's dilute flux in the easiest direction less the perfect crystal's, in eV (with the segregation energy counted)", "methods_and_checks": [{"for": ["Ni (fcc)"], "about": "Each activation energy counts from the lowest state in its own cell, so a boundary that binds the mover can have a higher one than the crystal and still carry more. H, B, C, N and O were made to travel only as interstitials. This sort missed its lab check, of activation energies in metals. Differences between guests in one metal were off by 0.41 eV, or 148% of their measured size. Differences between metals' self-diffusion were off by 0.50 eV, or 54% of their measured size. Most guests' measurements are of the triple product, which includes segregation, and were compared with the route's top over the guest in the perfect crystal. The median of three of our higher-energy boundaries stood for a polycrystal. Each was taken in its easiest direction, though a real polycrystal needs the harder ones too."}, {"for": ["Cu (fcc)", "Mo (bcc)", "Rh (fcc)", "Ir (fcc)"], "about": "r²SCAN forms and saddles in the DFT code, from a learned potential's search, with the other methods as single points on those structures, scaled to their own lattices. They're at 0 K, with one defect in a small periodic cell. Each activation energy counts from the lowest state in its own cell, so a boundary that binds the mover can have a higher one than the crystal and still carry more. H, B, C, N and O were made to travel only as interstitials. This sort missed its lab check, of activation energies in metals. Differences between guests in one metal were off by 0.41 eV, or 148% of their measured size. Differences between metals' self-diffusion were off by 0.50 eV, or 54% of their measured size. Most guests' measurements are of the triple product, which includes segregation, and were compared with the route's top over the guest in the perfect crystal. The median of three of our higher-energy boundaries stood for a polycrystal. Each was taken in its easiest direction, though a real polycrystal needs the harder ones too."}], "members": [{"member": "Ni (fcc)"}, {"member": "Cu (fcc)", "note": "For In in place of Cu, with one Cu vacancy, at the boundary: its highest hop along [001] moves 4 atoms at once, by 7.2 Å in all, in a cell only 8.8 Å wide, so its barrier may depend on that width.", "r²SCAN": -1.22, "PBEsol": -1.34, "RPBE": -1.09}, {"member": "Mo (bcc)", "note": "For In in place of Mo, with one Mo vacancy, at the boundary: in this narrow cell it can travel through its periodic image, by a closed row of displaced atoms or by leaving a part of itself behind, which is no lone defect's route. Such forms, and the hops whose proposed paths do so, were set aside. For In in place of Mo, with one Mo vacancy, at the boundary: its highest hop along [001] moves 6 atoms at once, by 8.3 Å in all, in a cell only 7.0 Å wide, so its barrier may depend on that width. For In as an interstitial, or on a site beside an interstitial Mo atom, at the boundary: in this narrow cell it can travel through its periodic image, by a closed row of displaced atoms or by leaving a part of itself behind, which is no lone defect's route. Such forms, and the hops whose proposed paths do so, were set aside. ", "r²SCAN": -1.79, "PBEsol": -1.51, "RPBE": -1.61}, {"member": "Rh (fcc)", "r²SCAN": -1.89, "PBEsol": -2.15, "RPBE": -1.81}, {"member": "Ir (fcc)", "r²SCAN": -2.02, "PBEsol": -2.15, "RPBE": -1.99}]}]}